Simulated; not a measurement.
{"formula": "Ce2CI2", "space_group": "R-3m", "property": "band gap", "method": {"name": "HSE06, without phonons or spin–orbit coupling", "program": "dft", "known_error": "We have no test on such magnets, and in our tests on 44 magnetic insulators of 3d metals HSE06 missed the measured gap by 0.7 eV on average."}, "notes": ["Spin–orbit coupling, which is left out, may narrow this gap.", "In our tests on 207 iodides, it took 0.2 eV off the gap in the median, and up to 0.5.", "HSE06 with spin–orbit coupling isn't set up here for magnets.", "Coordinates of k are in the reciprocal axes of the conventional cell.", "The remaining notes are on the crystal's structure and ground state.", "r²SCAN leaves the 4f electron of trivalent Ce at the Fermi level, which can make an insulator a metal. A partly filled 4f shell has several states in r²SCAN, and a calculation can end in one that is up to 0.1 eV per atom above the lowest.", "Without a U, r²SCAN+rVV10 can turn an insulating oxide or halide with moments into a metal.", "r²SCAN+rVV10 can give a metal moments that are too large, or that the real one lacks, and can choose the wrong order."], "caution": "The crystal's structure or ground state is in some doubt; see the notes after the results.", "structure": {"cell": {"a": 3.987, "c": 32.062}, "sites": [["Ce", "6c", 0, 0, 0.3762], ["C", "3a", 0, 0, 0], ["I", "6c", 0, 0, 0.2204]], "relaxed_in": "r²SCAN+rVV10", "starting_structure": "a guess, made by putting other elements into a known structure and scaling its cell"}, "values": {"band_gap_eV": 0.79, "gap_type": "direct", "valence_top_at": "zone-boundary point k = (0.5, 0, 0.5)", "conduction_bottom_at": "zone-boundary point k = (0.5, 0, 0.5)", "least_direct_gap_eV": 0.79, "band_gap_with_spin_orbit_eV": null}, "ground_state": {"method": "r²SCAN+rVV10", "program": "dft", "energy_above_hull_meV_per_atom": 114, "band_gap_eV": 0.0, "band_gap_with_spin_orbit_eV": 0.0, "magnetic_order": "ferromagnetic", "kind_of_order_is_decided_in_this_method": false}, "notes_on_the_results": {"notes": ["Both edges belong to the majority spin.", "The valence bands are as high at the zone-boundary point k = (0, 0.5, 1), to within 0.01 eV.", "The structure was relaxed as a metal's, since r²SCAN+rVV10 leaves it no gap.", "The remaining notes are on the crystal's structure and ground state.", "By an estimate, a mixture with Ce₃C₂I₃ (structure by analogy, space group C222_1), which is not calculated here, lies about 3 meV per atom below the lowest calculated mixture of competing phases. That is too little for an estimate to count, so the energy above the hull may be too low. The estimate rests on a stored DFT result in the DFT code's r²SCAN+rVV10.", "The magnetic order is undecided, since the lowest states are too close to rank with confidence.", "Spin–orbit coupling takes the ground state's density of states at the Fermi level from 0.72 to 1.35 per eV per atom. So large a change may come from a sharp peak, and is then unreliable."]}, "run_times": {"this_property": ["HSE06 single point with band energies, 3 runs (5 atoms, 98 k-points, spin-polarised): from 59 s (bands at 4 k-points) to 3.0 min (bands at 5 k-points) on 16 vCPUs, summing to 6.0 min.", "PBEsol+U single point, 4 runs (5 atoms, 16 k-points, spin-polarised): 4 s to 2.7 min each on 4 vCPUs (Intel Xeon), summing to 5.5 min.", "PBEsol+U search for the lowest filling of the orbitals (5 atoms, 16 k-points, spin-polarised, light settings): 9 s on 4 vCPUs (Intel Xeon).", "Together these used 2.0 vCPU-hours."]}}